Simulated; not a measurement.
{"material": "amorphous Si₇₃Y₂₇ oxynitride with 12% N", "family": "silicate, aluminate and oxynitride glasses", "design": {"Al": 0, "Mg": 0, "Sr": 0, "La": 0, "Y": 27, "Sc": 0, "Ta": 0, "Ti": 0, "nitrogen": 12}, "nominal_atomic_percent": {"Si": 26.45, "Y": 9.79, "O": 56.11, "N": 7.65}, "method": "One small cell of this glass, which a learned potential quenched from the melt. r²SCAN in the DFT code relaxed the atoms without spin, in a cell whose volume the potential had set, and HSE06 was run on the result. A gap lies between a cell's highest filled and lowest empty levels at Γ, so tail and defect states count. The formation energy is from the elements' crystals and O₂ and N₂ molecules, with no correction. The quench is many orders of magnitude faster than any real melt's, and the glass has no hydrogen or pores, so a deposited film may be denser or lighter. This composition may crystallise, unmix or lose nitrogen when it is really melted.", "check_against_measurements": "None of these values has been checked against measurements.", "atoms_in_the_cell": {"N": 6, "O": 45, "Si": 21, "Y": 8}, "shows_crystalline_order": false, "formation_energy_ev_per_atom": -2.909, "r2scan_gap_ev": 4.012, "hse06_gap_ev": 5.002, "relaxation": {"converged": true, "steps": 7, "energy_change_ev": -0.098, "largest_force_left_ev_per_angstrom": 0.041}, "structure_from_the_learned_potential": {"cubic_cell_side_angstrom": 10.334, "positions_angstrom": {"N": [[9.05, 2.844, 2.189], [6.044, 2.578, 6.343], [10.303, 4.779, 6.425], [4.389, 5.951, 7.763], [2.115, 6.42, 7.062], [6.624, 3.567, 3.578]], "O": [[2.824, 0.162, 7.41], [0.698, 8.515, 9.544], [8.984, 1.074, 0.072], [2.519, 4.675, 9.32], [10.039, 6.432, 8.313], [7.482, 5.324, 1.666], [8.834, 8.738, 8.368], [6.588, 7.462, 8.107], [1.456, 3.649, 4.481], [5.924, 5.251, 5.515], [2.724, 3.708, 6.881], [6.891, 7.547, 3.551], [3.744, 2.016, 0.604], [6.73, 4.714, 8.319], [5.392, 3.788, 1.034], [6.837, 9.783, 9.53], [4.133, 3.578, 4.597], [5.478, 6.329, 10.161], [5.023, 5.708, 2.566], [0.696, 8.181, 3.285], [8.209, 2.583, 7.888], [8.996, 7.067, 0.281], [4.946, 9.928, 4.246], [9.143, 3.009, 4.863], [7.926, 9.513, 1.522], [2.476, 7.963, 1.001], [9.105, 9.557, 4.73], [2.487, 10.296, 10.147], [0.393, 1.447, 6.9], [4.265, 8.266, 6.319], [1.827, 5.927, 2.149], [9.828, 5.253, 3.684], [10.149, 3.51, 10.295], [1.263, 9.752, 5.36], [3.295, 8.028, 3.379], [3.041, 0.198, 2.391], [2.707, 1.562, 5.388], [1.077, 1.61, 1.253], [10.309, 7.488, 5.792], [7.61, 1.284, 4.155], [6.885, 9.904, 6.897], [5.254, 8.99, 1.87], [6.415, 1.327, 0.94], [3.277, 8.165, 8.856], [5.674, 2.441, 9.04]], "Si": [[0.426, 6.333, 6.826], [3.481, 7.407, 7.416], [9.681, 7.674, 9.288], [2.228, 8.748, 9.915], [5.735, 3.719, 5.094], [10.276, 4.255, 4.837], [7.241, 8.952, 8.17], [2.935, 5.056, 7.806], [9.89, 2.186, 0.929], [6.641, 3.121, 7.855], [1.962, 7.494, 2.518], [2.556, 0.982, 1.043], [8.125, 2.705, 3.546], [5.31, 2.327, 0.287], [2.753, 3.191, 5.309], [1.711, 0.618, 6.365], [7.581, 0.286, 0.409], [4.128, 9.44, 2.908], [6.194, 4.579, 2.283], [5.853, 6.067, 8.587], [0.147, 8.726, 4.768]], "Y": [[8.52, 1.096, 6.153], [7.182, 9.634, 3.544], [6.836, 7.442, 1.281], [10.277, 3.341, 8.127], [5.174, 6.932, 4.561], [4.706, 0.281, 6.352], [3.6, 5.471, 0.749], [9.681, 5.148, 1.599]]}}, "structure_relaxed_by_dft": {"cubic_cell_side_angstrom": 10.334, "positions_angstrom": {"N": [[9.061, 2.87, 2.201], [6.057, 2.577, 6.336], [0.007, 4.751, 6.443], [4.392, 5.982, 7.764], [2.125, 6.431, 7.047], [6.66, 3.602, 3.588]], "O": [[2.809, 0.163, 7.431], [0.684, 8.549, 9.486], [9.02, 1.084, 0.095], [2.541, 4.67, 9.285], [10.067, 6.405, 8.33], [7.481, 5.348, 1.645], [8.852, 8.718, 8.264], [6.598, 7.467, 8.154], [1.454, 3.644, 4.474], [5.814, 5.233, 5.5], [2.8, 3.723, 6.832], [6.88, 7.534, 3.523], [3.781, 1.999, 0.616], [6.717, 4.719, 8.309], [5.43, 3.779, 1.03], [6.913, 9.778, 9.528], [4.138, 3.473, 4.529], [5.463, 6.309, 10.166], [5.022, 5.686, 2.565], [0.676, 8.175, 3.316], [8.195, 2.573, 7.913], [8.965, 7.129, 0.24], [4.952, 9.893, 4.219], [9.157, 3.005, 4.886], [7.939, 9.522, 1.542], [2.398, 8.024, 1.012], [9.102, 9.554, 4.778], [2.452, 0.001, 10.15], [0.368, 1.431, 6.916], [4.254, 8.304, 6.342], [1.833, 5.946, 2.148], [9.829, 5.257, 3.711], [10.184, 3.52, 10.314], [1.27, 9.699, 5.428], [3.286, 8.026, 3.366], [3.038, 0.205, 2.406], [2.677, 1.534, 5.405], [1.111, 1.66, 1.286], [10.289, 7.461, 5.809], [7.62, 1.288, 4.145], [6.852, 9.898, 6.9], [5.23, 8.994, 1.817], [6.445, 1.319, 0.933], [3.27, 8.164, 8.893], [5.674, 2.442, 9.037]], "Si": [[0.436, 6.313, 6.835], [3.48, 7.424, 7.443], [9.679, 7.684, 9.242], [2.196, 8.785, 9.913], [5.711, 3.695, 5.073], [10.286, 4.249, 4.848], [7.258, 8.947, 8.155], [2.958, 5.06, 7.768], [9.908, 2.21, 0.947], [6.636, 3.13, 7.849], [1.936, 7.515, 2.522], [2.569, 0.998, 1.061], [8.14, 2.715, 3.566], [5.345, 2.324, 0.288], [2.754, 3.16, 5.282], [1.686, 0.604, 6.393], [7.622, 0.288, 0.417], [4.128, 9.428, 2.879], [6.213, 4.585, 2.282], [5.844, 6.069, 8.591], [0.137, 8.711, 4.807]], "Y": [[8.487, 1.108, 6.145], [7.197, 9.618, 3.545], [6.829, 7.454, 1.255], [10.252, 3.332, 8.138], [5.145, 6.936, 4.549], [4.665, 0.262, 6.327], [3.586, 5.453, 0.749], [9.661, 5.138, 1.628]]}}, "run_times": ["a learned potential's quench at 7 K/ps in LAMMPS, 4 melts to a run, 4 runs (400 atoms): 2,921 to 4,827 s each on 4 vCPUs (AMD EPYC, Intel Xeon).", "a learned potential's quench of 6 small cells in LAMMPS (80 atoms): 271 s on 4 vCPUs (AMD EPYC).", "r²SCAN relaxation, 6 runs (80 atoms): 25 to 80 s each on 16 vCPUs (AMD EPYC).", "r²SCAN single point, 6 runs (80 atoms): 7 to 16 s each on 16 vCPUs (AMD EPYC, Intel Xeon).", "HSE06 single point, 6 runs (80 atoms): 13 to 27 s each on 16 vCPUs (AMD EPYC, Intel Xeon)."]}